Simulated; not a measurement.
{"series": "Thermal ALD from Ti(CH3CH(CH3)O)4 and Al(C2H5)3", "what_changes": "the film or its face", "about": "These values are gathered from the members' own records, and the series may have further members that aren't given here. A pair of members is compared in the methods that have both. The methods disagree on it if two put it in opposite orders, each by more than any stated margin, and it's otherwise too close to tell if one is within that margin. Signs are counted likewise. A percentage is null where the mean size is within the margin. Agreement between methods doesn't show that they're right.", "quantities": [{"quantity": "the lowest temperature at which one dose of the precursor by itself leaves a C atom a nm² in broken ligands, in K", "methods_and_checks": ["Our own mean-field simulations of thermal ALD on one face of the film, every 25 °C from 50 to 650 °C, with rate constants from plane-wave DFT: rev-vdW-DF2's structures and vibrations, and each functional's single points. Doses are 10 Pa of the precursor for 2 s and 100 Pa of each co-reactant for 10 s. optB88-vdW is close kin to rev-vdW-DF2, and RPBE has no dispersion, which can give a molecule a false barrier to landing. The model has only the film's own surface and buries free carbon only where a quantity says so, so it can miss the decomposition that ends a real window. It assumes that by-products never return, so that an uphill cycle can run, that a dose of Si or B limits itself, and that just one layer of a compound film can react in a cycle, and mixes freely. It also assumes that H and a co-reactant's own species don't crowd the precursor's, though in DFT's layers they do. Many windows rest on that, so a note gives rev-vdW-DF2's value with shared crowding where it differs. Each cycle has its own list of steps, whose choice can change a carbon-bearing precursor's growth hundreds of times, and decide whether there is any. A full layer can jam, since a step's products need their whole size in it, which can give a false lack of growth. Growth can be very sensitive to those sizes: making one residue 7% smaller cut one cycle's a hundredfold, and giving fragments that differ only in H their own sizes, in place of one, moved some onsets by over 200 K, in several functionals alike. Growth counts as the film's where it's near its composition, the precursor doesn't go on depositing with its residues, and no one foreign solid stays favoured, with over one atom a nm² of its foreign elements on the face, through all the doses (in unlimited growth, the precursor's) of the last cycle, or of most of the last ones where they swing. One usually is after some dose, so a real film may be impure. Growth doesn't count as self-limited where a longer dose of the precursor, or of a co-reactant with Al or Zn, was found to raise the deposit steeply, to several layers. All four functionals put every checked deposition from a halide, a carbonyl or RuO4 too far uphill, by about half of its enthalpy's mean size, so a lack of growth, or etching, may be false even where they agree. This model missed our pass mark against published processes (70% of each outcome right, and temperatures within 50 K, better than guessing their median and 75% in order). So did an earlier version, whose cases guided its changes. It ran at its own doses, on flat faces, and is fitted to no case, but wasn't built blind to any. Growth counted, self-limited or not, at any temperature that the paper tried, unless one foreign solid stayed favoured. The figures are rev-vdW-DF2's. Its new cases are too few for a pass. Of 6 processes that grew the metal, it grew it in 3, but all of those are just old cases with one more dose. In 6 that grew an oxide or a nitride, it grew no metal, but nothing else either. For 7 precursors, its temperatures of decomposition were a mean 219 K from the published ones (42% of the absolute temperature; +162 K with its sign), or 120 K (23%; +40 K) if their carbon can become graphite, against 85 K for guessing their median. Many of the published ones are only upper bounds, and one is disputed. On the old cases, which are no test of the changes, it grew the metal in 19 of the 24 that did (RPBE in 4, and rev-vdW-DF2 in 2 if every adsorbate crowds every other), and wrongly in 3 of the 11 that didn't. It was off by 78 K (16%; +58 K) in 18 lowest reported temperatures of growth, against 47 K for guessing, and by 267 K (50%; +255 K) in 8 of decomposition, or 126 K (24%; +37 K) with graphite, against 86 K. Temperatures outside 50 to 650 °C count as those ends, and without graphite 9 of the 15 precursors didn't decompose below 650 °C. Most of the processes that grew the metal burn the ligands of Ru, Rh or Ir, and none confirms the model's growth from a chloride, or of a silicide or an aluminide. The model also missed our pass mark on published processes for Co, Cu, Ni, Pt, W and four nitrides, with no silicide or aluminide among them. They were listed beforehand, but the model was then changed after runs on closely related cycles, and a few weren't calculated. In rev-vdW-DF2 it grew the metal in 13 of 15 that did (7 if every adsorbate crowds every other, and 4 in RPBE), though two of those were only a Cu precursor's own decomposition. The count stayed at 13 until more of nitrogen's steps were added, which made it 14, but that came after these results had been seen, so the gain is no test. It grew the metal in just 2 of 12 more that had been set aside as poorer tests. It grew a conducting nitride in 2 of 10 that did, and only from 450 °C. Of 28 that gave an oxide, another nitride or nothing, it wrongly grew the conductor in 11 (4 with that crowding), and nothing in 14. With O₂ or O₃ as the only co-reactant, all 12 processes of Co, Cu, Ni and W really gave oxides, but it gave the metal in 7. It was off by a mean 122 K (23% of the absolute temperature; +89 K with its sign) in 11 lowest reported temperatures of growth, most of all on the nitrides, against 79 K for guessing their median. In 11 temperatures of decomposition, many only bounds and none on Cu or Ni, it was off by 264 K (51%; +264 K), or 135 K (26%; +84 K) with graphite, against 66 K. Those figures count as 650 °C the 2 that didn't grow below that, and the 7 that didn't decompose (1 with graphite)."], "members": [{"member": "Al₃Ti(110)", "note": "None up to 923 K in RPBE. Perhaps lower in rev-vdW-DF2 and optB88-vdW. The precursor's carbon has no sink in the model's main runs, so any that stays shuts the face, and limits the growth by assumption. A lack of deposition by the precursor alone, or a window's upper end, is therefore no sign that it's stable. In the other limit, if its carbon can also become graphite with no barrier, which may be too easy, the precursor alone still stops up to 650 °C in rev-vdW-DF2. Other residues, or fragments that don't reach bare C, can still shut the face, so that is no sign of stability either. Near or below the simulated amounts of C* and O*, DFT's layers rebuild the face or react, so their saturation is unsure, and a real face may go on reacting.", "rev-vdW-DF2": 323.0, "r²SCAN+rVV10": 348.0, "optB88-vdW": 323.0}, {"member": "γ-TiAl(110)", "note": "None up to 923 K in RPBE. With shared crowding, 348 K. The precursor's carbon has no sink in the model's main runs, so any that stays shuts the face, and limits the growth by assumption. A lack of deposition by the precursor alone, or a window's upper end, is therefore no sign that it's stable. In the other limit, if its carbon can also become graphite with no barrier, which may be too easy, the precursor alone still stops up to 650 °C in rev-vdW-DF2. Other residues, or fragments that don't reach bare C, can still shut the face, so that is no sign of stability either. Near or below the simulated amounts of C* and O*, DFT's layers rebuild the face or react, so their saturation is unsure, and a real face may go on reacting.", "rev-vdW-DF2": 498.0, "r²SCAN+rVV10": 573.0, "optB88-vdW": 523.0}], "agreement": {"margin": 25.0, "all methods": {"on_each_member's_sign": {"agree": 2, "disagree": 0}, "on_each_pair's_order": {"agree": 1, "disagree": 0}}, "r²SCAN+rVV10 against rev-vdW-DF2": {"on_each_member's_sign": {"agree": 2, "disagree": 0}, "on_each_pair's_order": {"agree": 1, "disagree": 0}, "mean_difference": 50.0, "mean_absolute_difference_as_percent_of_the_mean_size": 12.2, "mean_absolute_difference_in_changes_between_members_as_percent_of_their_mean_size": 28.6}, "optB88-vdW against rev-vdW-DF2": {"on_each_member's_sign": {"agree": 2, "disagree": 0}, "on_each_pair's_order": {"agree": 1, "disagree": 0}, "mean_difference": 12.5, "mean_absolute_difference_as_percent_of_the_mean_size": 3.0, "mean_absolute_difference_in_changes_between_members_as_percent_of_their_mean_size": 14.3}}}, {"quantity": "the width of the film's window of self-limited growth up to 400 °C, in K (25 for each temperature in it)", "methods_and_checks": ["Our own mean-field simulations of thermal ALD on one face of the film, every 25 °C from 50 to 650 °C, with rate constants from plane-wave DFT: rev-vdW-DF2's structures and vibrations, and each functional's single points. Doses are 10 Pa of the precursor for 2 s and 100 Pa of each co-reactant for 10 s. optB88-vdW is close kin to rev-vdW-DF2, and RPBE has no dispersion, which can give a molecule a false barrier to landing. The model has only the film's own surface and buries free carbon only where a quantity says so, so it can miss the decomposition that ends a real window. It assumes that by-products never return, so that an uphill cycle can run, that a dose of Si or B limits itself, and that just one layer of a compound film can react in a cycle, and mixes freely. It also assumes that H and a co-reactant's own species don't crowd the precursor's, though in DFT's layers they do. Many windows rest on that, so a note gives rev-vdW-DF2's value with shared crowding where it differs. Each cycle has its own list of steps, whose choice can change a carbon-bearing precursor's growth hundreds of times, and decide whether there is any. A full layer can jam, since a step's products need their whole size in it, which can give a false lack of growth. Growth can be very sensitive to those sizes: making one residue 7% smaller cut one cycle's a hundredfold, and giving fragments that differ only in H their own sizes, in place of one, moved some onsets by over 200 K, in several functionals alike. Growth counts as the film's where it's near its composition, the precursor doesn't go on depositing with its residues, and no one foreign solid stays favoured, with over one atom a nm² of its foreign elements on the face, through all the doses (in unlimited growth, the precursor's) of the last cycle, or of most of the last ones where they swing. One usually is after some dose, so a real film may be impure. Growth doesn't count as self-limited where a longer dose of the precursor, or of a co-reactant with Al or Zn, was found to raise the deposit steeply, to several layers. All four functionals put every checked deposition from a halide, a carbonyl or RuO4 too far uphill, by about half of its enthalpy's mean size, so a lack of growth, or etching, may be false even where they agree. This model missed our pass mark against published processes (70% of each outcome right, and temperatures within 50 K, better than guessing their median and 75% in order). So did an earlier version, whose cases guided its changes. It ran at its own doses, on flat faces, and is fitted to no case, but wasn't built blind to any. Growth counted, self-limited or not, at any temperature that the paper tried, unless one foreign solid stayed favoured. The figures are rev-vdW-DF2's. Its new cases are too few for a pass. Of 6 processes that grew the metal, it grew it in 3, but all of those are just old cases with one more dose. In 6 that grew an oxide or a nitride, it grew no metal, but nothing else either. For 7 precursors, its temperatures of decomposition were a mean 219 K from the published ones (42% of the absolute temperature; +162 K with its sign), or 120 K (23%; +40 K) if their carbon can become graphite, against 85 K for guessing their median. Many of the published ones are only upper bounds, and one is disputed. On the old cases, which are no test of the changes, it grew the metal in 19 of the 24 that did (RPBE in 4, and rev-vdW-DF2 in 2 if every adsorbate crowds every other), and wrongly in 3 of the 11 that didn't. It was off by 78 K (16%; +58 K) in 18 lowest reported temperatures of growth, against 47 K for guessing, and by 267 K (50%; +255 K) in 8 of decomposition, or 126 K (24%; +37 K) with graphite, against 86 K. Temperatures outside 50 to 650 °C count as those ends, and without graphite 9 of the 15 precursors didn't decompose below 650 °C. Most of the processes that grew the metal burn the ligands of Ru, Rh or Ir, and none confirms the model's growth from a chloride, or of a silicide or an aluminide. The model also missed our pass mark on published processes for Co, Cu, Ni, Pt, W and four nitrides, with no silicide or aluminide among them. They were listed beforehand, but the model was then changed after runs on closely related cycles, and a few weren't calculated. In rev-vdW-DF2 it grew the metal in 13 of 15 that did (7 if every adsorbate crowds every other, and 4 in RPBE), though two of those were only a Cu precursor's own decomposition. The count stayed at 13 until more of nitrogen's steps were added, which made it 14, but that came after these results had been seen, so the gain is no test. It grew the metal in just 2 of 12 more that had been set aside as poorer tests. It grew a conducting nitride in 2 of 10 that did, and only from 450 °C. Of 28 that gave an oxide, another nitride or nothing, it wrongly grew the conductor in 11 (4 with that crowding), and nothing in 14. With O₂ or O₃ as the only co-reactant, all 12 processes of Co, Cu, Ni and W really gave oxides, but it gave the metal in 7. It was off by a mean 122 K (23% of the absolute temperature; +89 K with its sign) in 11 lowest reported temperatures of growth, most of all on the nitrides, against 79 K for guessing their median. In 11 temperatures of decomposition, many only bounds and none on Cu or Ni, it was off by 264 K (51%; +264 K), or 135 K (26%; +84 K) with graphite, against 66 K. Those figures count as 650 °C the 2 that didn't grow below that, and the 7 that didn't decompose (1 with graphite)."], "members": [{"member": "Al₃Ti(110)", "note": "The precursor's carbon has no sink in the model's main runs, so any that stays shuts the face, and limits the growth by assumption. A lack of deposition by the precursor alone, or a window's upper end, is therefore no sign that it's stable. In the other limit, if its carbon can also become graphite with no barrier, which may be too easy, the precursor alone still stops up to 650 °C in rev-vdW-DF2. Other residues, or fragments that don't reach bare C, can still shut the face, so that is no sign of stability either. Near or below the simulated amounts of C* and O*, DFT's layers rebuild the face or react, so their saturation is unsure, and a real face may go on reacting.", "rev-vdW-DF2": 0.0, "r²SCAN+rVV10": 0.0, "optB88-vdW": 0.0, "RPBE": 0.0}, {"member": "γ-TiAl(110)", "note": "The precursor's carbon has no sink in the model's main runs, so any that stays shuts the face, and limits the growth by assumption. A lack of deposition by the precursor alone, or a window's upper end, is therefore no sign that it's stable. In the other limit, if its carbon can also become graphite with no barrier, which may be too easy, the precursor alone still stops up to 650 °C in rev-vdW-DF2. Other residues, or fragments that don't reach bare C, can still shut the face, so that is no sign of stability either. Near or below the simulated amounts of C* and O*, DFT's layers rebuild the face or react, so their saturation is unsure, and a real face may go on reacting.", "rev-vdW-DF2": 0.0, "r²SCAN+rVV10": 0.0, "optB88-vdW": 0.0, "RPBE": 0.0}], "agreement": {"margin": 25.0, "all methods but RPBE": {"on_each_member's_sign": {"agree": 0, "disagree": 0, "too_close_to_tell": 2}, "on_each_pair's_order": {"agree": 0, "disagree": 0, "too_close_to_tell": 1}}, "all methods": {"on_each_member's_sign": {"agree": 0, "disagree": 0, "too_close_to_tell": 2}, "on_each_pair's_order": {"agree": 0, "disagree": 0, "too_close_to_tell": 1}}, "r²SCAN+rVV10 against rev-vdW-DF2": {"on_each_member's_sign": {"agree": 0, "disagree": 0, "too_close_to_tell": 2}, "on_each_pair's_order": {"agree": 0, "disagree": 0, "too_close_to_tell": 1}, "mean_difference": 0.0, "mean_absolute_difference_as_percent_of_the_mean_size": null, "mean_absolute_difference_in_changes_between_members_as_percent_of_their_mean_size": null}, "optB88-vdW against rev-vdW-DF2": {"on_each_member's_sign": {"agree": 0, "disagree": 0, "too_close_to_tell": 2}, "on_each_pair's_order": {"agree": 0, "disagree": 0, "too_close_to_tell": 1}, "mean_difference": 0.0, "mean_absolute_difference_as_percent_of_the_mean_size": null, "mean_absolute_difference_in_changes_between_members_as_percent_of_their_mean_size": null}, "RPBE against rev-vdW-DF2": {"on_each_member's_sign": {"agree": 0, "disagree": 0, "too_close_to_tell": 2}, "on_each_pair's_order": {"agree": 0, "disagree": 0, "too_close_to_tell": 1}, "mean_difference": 0.0, "mean_absolute_difference_as_percent_of_the_mean_size": null, "mean_absolute_difference_in_changes_between_members_as_percent_of_their_mean_size": null}}}]}